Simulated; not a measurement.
{"formula": "Cm2Zr2O7", "space_group": "Fd-3m", "property": "effective masses", "method": {"name": "r²SCAN without spin–orbit coupling or phonons, as the bare bands' conductivity masses, averaged over each edge's carriers at 300 K", "program": "The DFT code and BoltzTraP2 26.3.1"}, "notes": ["The distance to the next band is the least at one k-point, among the states within 0.1 eV of the edge.", "The masses are averaged over magnetic domains.", "The moments are held in their order, which a real crystal may have lost at 300 K. Another order, even of nearly the same energy, can halve or double a heavy mass.", "In reality an actinide's 5f bands are much changed by spin–orbit coupling and by correlation, which are left out, so the figures for any edge that is made of them are only a rough guide.", "The remaining notes are on the crystal's structure and ground state.", "Nearly all the compounds of Cm from which the hull is built are copies of like elements' compounds, so a missing competing phase is likelier than usual.", "The gap in r²SCAN is typically 20 to 30% too narrow, by our tests.", "With spin–orbit coupling a gap in r²SCAN is usually too narrow, so it needn't be nearer the real one than the gap without.", "r²SCAN can choose the wrong magnetic order, or give one to a crystal that really has none."], "caution": "Some of these results are doubtful; see the notes after them.", "structure": {"origin_choice": 2, "cell": {"a": 10.676}, "sites": [["Cm", "16c", 0, 0, 0], ["Zr", "16d", 0.5, 0.5, 0.5], ["O", "8a", 0.125, 0.125, 0.125], ["O", "48f", 0.415, 0.125, 0.125]], "relaxed_in": "r²SCAN", "starting_structure": "a guess, made by putting other elements into another crystal's structure, with its cell estimated from like compounds, by learned potentials and a fit to DFT's volumes"}, "values": {"electron_mass_mₑ": 0.63, "electron_density_of_states_mass_mₑ": 0.6, "effective_density_of_conduction_states_at_300_K_per_cm3": 1.2e+19, "conduction_bottom_at": "Γ", "distance_to_the_next_conduction_band_of_its_spin_eV": 0.97, "hole_mass_mₑ": 4.7, "hole_density_of_states_mass_mₑ": 4.8, "effective_density_of_valence_states_at_300_K_per_cm3": 2.6e+20, "valence_top_at": "X", "distance_to_the_next_valence_band_of_its_spin_eV": 0.1}, "ground_state": {"method": "r²SCAN", "program": "dft", "energy_above_hull_meV_per_atom": 0, "magnetic_order": "antiferromagnetic"}, "notes_on_the_results": {"on_the_method": {"known_error": "We have no test on magnets or on bands as narrow as its holes', whose masses depend strongly on the functional, and whose real carriers often hop as small polarons."}}, "run_times": {"this_property": ["r²SCAN single point with band energies, 5 runs (22 atoms, 5×5×5 k-mesh, spin-polarised): from 65 s (bands at 46 k-points) to 2.6 min (bands at 320 k-points) on 16 vCPUs (Intel Xeon), summing to 8.8 min.", "BoltzTraP2, band interpolation and Boltzmann transport (22 atoms, 8 bands, 325 irreducible k-points): 9 s on 4 vCPUs (Intel Xeon).", "Together these used 2.4 vCPU-hours."]}}